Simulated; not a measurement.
{"subject": "Segregation of Sn to the Σ7 (0001) twist boundary of Ru (hcp)", "series": ["Guests at the Σ7 (0001) twist boundary of Ru (hcp), in which the guest changes", "Sn at the grain boundaries of Ru (hcp), in which the boundary changes", "Sn at the Σ7 (0001) twist boundary of hcp metals, in which the host changes"], "method": "Plane-wave PAW r²SCAN, at a cutoff of 450 eV, with no spin–orbit coupling, zero-point energy or entropy. The periodic cell has 252 sites and one guest for every 1.33 nm² of the boundary, 12.4 Å from its images. Its size is fixed, and its second boundary, whose atoms are held, is 12.9 Å away. The learned potential PET-MAD proposed forms at the boundary from 21 starts. r²SCAN relaxed 6 of those forms, mostly the likeliest to be lowest. The perfect crystal, in a cell of 96 sites, was searched likewise. The starts had the guest both on sites and in holes, and an atom that it replaces goes to the perfect crystal. A guest beside a vacancy wasn't tried, and a large one may lie lower there. Relaxations ran to 0.015 eV/Å, looser than the program's default, on 4 k-points with a Gaussian smearing of 0.25 eV. Each energy is a single point on 20 k-points, at a smearing of 0.15 eV, with a search for lower electronic states, extrapolated to no smearing. In those the program solves a few k-points and interpolates to the rest, which isn't its default, and the search's trials take a coarser mesh. The other cells' meshes are about as dense. The other methods are such single points on r²SCAN's lowest structures, scaled to their own volume of Ru: PBEsol (360 eV, lengths × 0.9954) and RPBE (360 eV, lengths × 1.0116). Neighbours are an element's atoms up to 1.25 times as far as its nearest. A segregation energy is a form's energy less that of the guest's lowest form in the perfect crystal, so a negative one means that the boundary binds it. Whether the guest would dissolve or precipitate isn't tested.", "known_errors": "In our tests on 14 cases in metals, twice the area moved the lowest segregation energy by 0.04 eV on average (6% of the mean size, and at most 0.20 eV), and the change in the work of separation by 0.05 eV on average (5% of the mean size, and at most 0.39 eV). Harder searches on other potentials found a form over 0.05 eV lower, in the bulk or at the boundary, in none of 40 random cases, and on the faces in 1 of 40.", "lab_check": "This sort missed its lab check, of segregation energies in metals. Differences between guests' enthalpies in one metal were off by 0.43 eV, or 139% of their measured size. The median of three of our higher-energy boundaries stood for a polycrystal. Ours is the lowest site's energy at 0 K, while a measurement is made hot, and averages over many sites.", "clean_boundary": {"method": "r²SCAN", "crystal": "hcp", "sigma": 7, "disorientation_deg": 21.79, "energy_J_m2": 1.159, "excess_volume_A": 0.14, "work_of_separation_J_m2": 4.52, "roomiest_hole_radius_A": 1.98, "roomiest_hole_radius_in_the_bulk_A": 1.89, "repeat_in_coincidence_cells": 1, "found_by": "A search of 5,149 trials on interatomic potentials, ranked by the learned PET-MAD, varied the grains' slide, the boundary's number of atoms and its repeat, at the crystal's composition. r²SCAN relaxed the lowest candidates, and this is the lowest of those that ended soundly, or the simplest that ties with it. Another form lies within 3% of its energy."}, "in_the_perfect_crystal": [{"form": "in place of Ru", "r²SCAN": {"site_without_the_guest": {"neighbours": "12 Ru at a mean 2.67 Å", "Voronoi_volume_A3": 13.5}, "guest_to_neighbours_A": {"Ru": [2.72, 2.72, 2.72, 2.72, 2.72, 2.72, 2.76, 2.76, 2.76, 2.76, 2.76, 2.77]}, "guest_Voronoi_volume_A3": 14.5, "largest_move_of_the_host_A": 0.08, "guest_Bader_charge_e": 0.64}}], "at_the_boundary": [{"form": "in place of Ru, 1.2 Å from the plane", "such_places_per_nm2": 13.54, "r²SCAN": {"site_without_the_guest": {"neighbours": "12 Ru at a mean 2.71 Å", "Voronoi_volume_A3": 14.0}, "guest_to_neighbours_A": {"Ru": [2.63, 2.74, 2.74, 2.74, 2.74, 2.75, 2.76, 2.76, 2.81, 2.83, 2.83, 3.09]}, "guest_Voronoi_volume_A3": 15.1, "largest_move_of_the_host_A": 0.1, "guest_Bader_charge_e": 0.58, "segregation_energy_eV": -0.76}}, {"form": "in place of Ru, 1.2 Å from the plane (the roomiest site)", "such_places_per_nm2": 13.54, "r²SCAN": {"site_without_the_guest": {"neighbours": "10 Ru at a mean 2.65 Å", "Voronoi_volume_A3": 14.1}, "guest_to_neighbours_A": {"Ru": [2.54, 2.67, 2.7, 2.7, 2.75, 2.75, 2.82, 2.82, 2.83, 2.83, 3.08]}, "guest_Voronoi_volume_A3": 15.3, "largest_move_of_the_host_A": 0.12, "guest_Bader_charge_e": 0.58, "segregation_energy_eV": -0.71}}, {"form": "in place of Ru, 1.1 Å from the plane", "such_places_per_nm2": 4.51, "r²SCAN": {"site_without_the_guest": {"neighbours": "12 Ru at a mean 2.69 Å", "Voronoi_volume_A3": 13.8}, "guest_to_neighbours_A": {"Ru": [2.76, 2.76, 2.76, 2.76, 2.76, 2.76, 2.77, 2.77, 2.77, 2.8, 2.8, 2.8]}, "guest_Voronoi_volume_A3": 15.0, "largest_move_of_the_host_A": 0.11, "guest_Bader_charge_e": 0.57, "segregation_energy_eV": -0.64}}, {"form": "in place of Ru, 3.3 Å from the plane (the tightest site)", "such_places_per_nm2": 4.51, "r²SCAN": {"site_without_the_guest": {"neighbours": "12 Ru at a mean 2.66 Å", "Voronoi_volume_A3": 13.3}, "guest_to_neighbours_A": {"Ru": [2.71, 2.71, 2.71, 2.72, 2.72, 2.72, 2.74, 2.74, 2.74, 2.75, 2.75, 2.75]}, "guest_Voronoi_volume_A3": 14.4, "largest_move_of_the_host_A": 0.1, "guest_Bader_charge_e": 0.65, "segregation_energy_eV": -0.04}}, {"form": "in place of Ru, 3.3 Å from the plane", "such_places_per_nm2": 13.54, "r²SCAN": {"site_without_the_guest": {"neighbours": "12 Ru at a mean 2.66 Å", "Voronoi_volume_A3": 13.4}, "guest_to_neighbours_A": {"Ru": [2.7, 2.73, 2.74, 2.74, 2.74, 2.75, 2.75, 2.75, 2.75, 2.75, 2.77, 2.79]}, "guest_Voronoi_volume_A3": 14.7, "largest_move_of_the_host_A": 0.18, "guest_Bader_charge_e": 0.64, "segregation_energy_eV": 0.07}}, {"form": "in place of Ru, 3.2 Å from the plane", "such_places_per_nm2": 13.54, "r²SCAN": {"site_without_the_guest": {"neighbours": "12 Ru at a mean 2.67 Å", "Voronoi_volume_A3": 13.4}, "guest_to_neighbours_A": {"Ru": [2.67, 2.71, 2.72, 2.72, 2.74, 2.74, 2.75, 2.75, 2.75, 2.77, 2.79, 2.8]}, "guest_Voronoi_volume_A3": 14.5, "largest_move_of_the_host_A": 0.23, "guest_Bader_charge_e": 0.64, "segregation_energy_eV": 0.17}}], "lowest_form": {"segregation_energy_eV": {"r²SCAN": -0.76, "PBEsol": -0.78, "RPBE": -0.72}, "agreement": "The methods agree on the sign. In r²SCAN, PBEsol and RPBE the boundary binds the guest. They span 0.06 eV, or 8% of the largest."}, "cohesion": {"method": "The cell is parted at the weakest cut that was found for the clean boundary (others may be as weak) by 13 Å of vacuum, with a dipole correction, and relaxed. The change in the work of separation is the guest's energy on the faces less that in its lowest form at the boundary (Rice and Wang's measure), so a positive one strengthens it and a negative one embrittles it. This is ideal brittle parting, with no plasticity, and it matters only as far as the guest gathers there. r²SCAN relaxed 2 of the potential's forms on the faces.", "lab_check": "This sort passed its lab check, of the sign of a guest's effect on cohesion in metals. Most of those measurements are loose, and the size of the change is unchecked.", "with_the_guest_in_its_lowest_form_on_or_just_under_either_face": {"form": "in place of Ru, 0.5 Å beyond the outermost plane of a face", "r²SCAN": {"site_without_the_guest": {"neighbours": "9 Ru at a mean 2.66 Å"}, "guest_off_that_site_A": 0.46, "guest_to_neighbours_A": {"Ru": [2.82, 2.82, 2.82, 2.83, 2.83, 2.83, 2.97, 2.97, 2.97]}, "largest_move_of_the_host_A": 0.11, "guest_Bader_charge_e": 0.33, "change_in_work_function_eV": -0.04, "segregation_energy_eV": -2.57}, "change_in_work_of_separation_eV_per_guest": {"r²SCAN": -1.81, "PBEsol": -1.83, "RPBE": -1.67}, "at_this_coverage": {"r²SCAN": {"J_m2": -0.22, "percent_of_the_clean_work": -4.8}}, "agreement": "The methods agree on the sign. In r²SCAN, PBEsol and RPBE it lowers the work of separation of the boundary. They span 0.16 eV, or 9% of the largest."}, "with_the_guest_left_where_that_cut_finds_it": "the same form"}, "structure": {"about": "The lowest form at the boundary, relaxed in r²SCAN, in Å, from the guest outwards. The boundary is normal to z.", "cell": [[12.392, 0.0, 0.0], [-6.196, 10.732, 0.0], [0.0, 0.0, 25.844]], "atoms": "Sn 0.00 0.00 0.00; Ru -1.27 -0.02 2.31; Ru 1.45 0.52 -2.26; Ru -0.33 -1.55 -2.23; Ru 1.77 2.10 -0.07; Ru 2.70 -0.51 -0.05; Ru -1.83 -2.04 -0.10; Ru 1.49 0.55 2.26; Ru -1.25 1.04 -2.23; Ru -1.02 2.62 -0.08; Ru -2.78 0.54 -0.01; Ru 0.93 -2.68 -0.06; Ru 0.53 -2.00 2.30; Ru -0.25 2.55 2.27; Ru 2.32 -2.03 -2.16; Ru 0.53 3.04 -2.17; Ru -2.99 -1.01 -2.18; Ru -2.14 -2.59 2.30; Ru 3.23 -1.53 2.26; Ru -2.97 2.05 2.24; Ru -0.05 0.00 -4.30; Ru -0.03 1.02 4.35; Ru 2.32 3.09 2.26; Ru -3.88 -0.49 2.24; Ru 4.08 0.02 -2.18; Ru 0.88 4.55 -0.11; Ru 3.20 2.57 -2.19; Ru 3.50 -3.06 -0.01; Ru 0.54 -4.10 -2.18; Ru 4.40 1.60 -0.11; Ru -2.12 -3.56 -2.19; Ru -3.87 1.54 -2.19; Ru -0.99 -4.61 -0.11; Ru -3.58 3.07 -0.09; Ru -0.94 -1.54 4.36; Ru -2.12 3.61 -2.19; Ru -4.48 -1.53 -0.07; Ru 4.06 0.98 2.27; Ru 1.75 -1.02 4.35; Ru 2.62 -0.51 -4.32; Ru 1.73 2.05 -4.32; Ru 0.85 -2.56 -4.32; Ru -2.71 0.51 -4.31; Ru -0.94 2.57 -4.32; Ru -1.82 -2.04 -4.33; Ru -0.27 -4.60 2.27; Ru -2.69 0.52 4.40; Ru 2.32 -4.07 2.23; Ru 5.21 -1.04 -0.12; Ru 2.62 1.54 4.35; Ru 3.49 4.07 -0.02; Ru 1.70 -5.11 -0.08; Ru -5.30 0.98 -0.12; Ru -3.56 -4.06 -0.09; Ru -1.78 5.17 -0.12; Ru -2.14 4.55 2.27; Ru -1.79 3.05 4.35; Ru 0.53 5.18 2.27; Ru 0.86 -3.56 4.34; Ru 0.86 3.60 4.35; Ru -3.59 -2.04 4.35; Ru 3.20 -4.59 -2.18; Ru 4.97 -2.57 -2.18; Ru 2.32 5.11 -2.18; Ru -5.65 -0.53 -2.18; Ru 4.40 -0.52 4.34; Ru -1.80 -4.10 4.35; Ru -5.66 1.61 2.26; Ru -2.97 -5.10 2.23; Ru 3.49 -3.06 -4.28; Ru 4.38 1.54 -4.32; Ru 0.84 4.59 -4.31; Ru -0.94 -4.60 -4.32; Ru -4.46 -1.53 -4.30; Ru -3.59 3.07 -4.31; Ru 3.51 -3.07 4.39; Ru 5.93 -1.03 2.27; Ru 4.97 -3.59 2.24; Ru -1.22 0.00 6.48; Ru 1.44 0.51 6.46; Ru -4.76 4.09 2.17; Ru -0.33 -1.53 -6.46; Ru 1.44 0.52 -6.48; Ru -1.22 1.03 -6.47; Ru -4.77 4.09 -2.23; Ru -4.45 2.57 4.34; Ru 0.55 -2.04 6.48; Ru -5.34 0.02 4.34; Ru 5.26 -1.02 -4.32; Ru 3.50 4.09 -4.29; Ru 1.73 -5.11 -4.31; Ru -3.59 -4.09 -4.30; Ru -1.81 5.12 -4.32; Ru 3.51 4.10 4.38; Ru -5.35 1.02 -4.32; Ru -0.32 2.56 6.48; Ru 6.16 -3.59 -0.07; Ru 2.32 -2.04 -6.46; Ru 0.54 3.06 -6.45; Ru -6.52 2.05 -2.18; Ru -6.23 3.56 -0.08; Ru -2.99 -1.02 -6.46; Ru -2.11 -2.56 6.48; Ru 3.21 -1.53 6.47; Ru -2.99 2.05 6.47; Ru 2.33 3.07 6.47; Ru -3.87 -0.51 6.47; Ru -3.58 5.12 4.34; Ru 4.09 0.01 -6.46; Ru 3.20 2.56 -6.47; Ru 0.55 -4.09 -6.46; Ru -2.11 -3.57 -6.46; Ru -2.11 3.59 -6.46; Ru -3.88 1.54 -6.47; Ru 4.10 1.02 6.48; Ru -0.32 -4.60 6.48; Ru 6.16 -2.56 4.34; Ru 2.33 -4.09 6.47; Ru 5.88 -5.11 -2.18; Ru -2.10 4.60 6.48; Ru 0.55 5.12 6.48; Ru 6.15 -3.57 -4.30; Ru -6.24 3.58 -4.31; Ru 7.64 -3.06 2.18; Ru 7.63 -3.06 -2.22; Ru 5.26 -5.11 4.34; Ru -7.42 3.57 2.24; Ru 4.97 -2.55 -6.46; Ru 3.20 -4.59 -6.46; Ru 2.32 5.11 -6.46; Ru -0.04 0.01 -8.58; Ru -5.65 -0.51 -6.45; Ru -7.13 2.05 4.34; Ru -0.04 1.02 8.62; Ru -5.64 1.54 6.48; Ru -2.99 -5.11 6.47; Ru -0.93 -1.53 8.62; Ru 5.87 -1.02 6.48; Ru 1.74 -1.02 8.63; Ru -6.23 4.59 4.34; Ru 4.98 -3.57 6.47; Ru -2.70 0.51 -8.55; Ru 2.61 -0.51 -8.59; Ru -7.42 4.59 -2.18; Ru -4.76 4.09 6.45; Ru 1.74 2.04 -8.59; Ru 0.86 -2.57 -8.59; Ru -1.80 -2.02 -8.59; Ru -0.95 2.56 -8.59; Ru -4.76 4.09 -6.48; Ru -2.69 0.52 8.64; Ru 2.62 1.54 8.63; Ru -1.80 3.06 8.62; Ru 0.85 -3.57 8.62; Ru 0.85 3.59 8.62; Ru -6.53 2.05 -6.46; Ru -3.58 -2.04 8.63; Ru 4.39 -0.51 8.62; Ru -1.80 -4.09 8.62; Ru 3.50 -3.06 -8.54; Ru 0.85 4.59 -8.59; Ru 4.39 1.55 -8.59; Ru -0.95 -4.60 -8.59; Ru -4.46 -1.53 -8.59; Ru -3.59 3.07 -8.59; Ru 3.50 -3.06 8.64; Ru -4.46 2.56 8.62; Ru 3.50 4.09 -8.55; Ru 5.87 -5.11 -6.45; Ru 5.25 -1.02 -8.59; Ru -5.34 0.01 8.61; Ru 1.74 -5.11 -8.59; Ru 7.94 -4.59 4.34; Ru -5.34 1.01 -8.59; Ru -3.59 -4.09 -8.59; Ru -1.80 5.13 -8.59; Ru 3.50 4.09 8.64; Ru 7.63 -3.07 6.45; Ru -7.41 3.58 6.47; Ru 7.63 -3.06 -6.48; Ru -3.58 5.11 8.62; Ru -0.26 -1.52 -10.66; Ru -1.23 1.04 -10.69; Ru 1.44 0.51 10.71; Ru -1.22 0.01 10.75; Ru 1.44 0.51 -10.75; Ru -7.42 4.60 -6.47; Ru 6.16 -2.55 8.63; Ru 0.54 -2.02 10.75; Ru -0.31 2.56 10.75; Ru 0.53 3.00 -10.66; Ru 2.31 -2.06 -10.69; Ru -2.97 -1.02 -10.69; Ru 6.16 -3.56 -8.59; Ru -6.24 3.59 -8.59; Ru -2.11 -2.57 10.75; Ru 5.27 -5.11 8.61; Ru 3.20 -1.54 10.75; Ru -3.00 2.04 10.75; Ru -7.12 2.05 8.61; Ru 4.04 0.06 -10.66; Ru 2.33 3.07 10.75; Ru -2.15 -3.52 -10.66; Ru -3.87 -0.51 10.75; Ru 0.53 -4.15 -10.66; Ru 3.22 2.56 -10.69; Ru -2.15 3.63 -10.66; Ru -3.88 1.52 -10.69; Ru 4.08 1.01 10.75; Ru -6.23 4.60 8.62; Ru -0.31 -4.60 10.75; Ru 2.33 -4.09 10.75; Ru -2.11 4.59 10.75; Ru 0.54 5.13 10.75; Ru 4.97 -2.54 -10.69; Ru 2.31 5.10 -10.69; Ru 3.22 -4.59 -10.69; Ru -5.67 -0.58 -10.66; Ru -5.65 1.55 10.75; Ru -3.00 -5.11 10.75; Ru 5.88 -1.02 10.75; Ru 4.98 -3.56 10.75; Ru -4.76 4.09 10.71; Ru -4.76 4.09 -10.75; Ru 7.93 -4.59 8.63; Ru -6.46 2.06 -10.66; Ru -0.03 1.04 12.85; Ru -0.99 -1.52 12.82; Ru 1.71 -1.02 12.85; Ru -2.69 0.51 12.91; Ru 2.62 1.52 12.85; Ru 5.93 -5.09 -10.66; Ru -1.79 3.00 12.82; Ru 0.89 -3.52 12.82; Ru 0.89 3.63 12.82; Ru -3.57 -2.06 12.85; Ru 7.63 -3.06 10.71; Ru 7.63 -3.06 -10.75; Ru -7.42 3.59 10.75; Ru 4.41 -0.58 12.82; Ru -1.79 -4.15 12.82; Ru 3.50 -3.06 12.91; Ru -7.42 4.62 -10.69; Ru -4.48 2.56 12.85; Ru -5.30 0.06 12.82; Ru 3.50 4.09 12.91; Ru -3.57 5.10 12.85; Ru 6.17 -2.54 12.85; Ru 5.20 -5.09 12.82; Ru -7.19 2.06 12.82; Ru -6.22 4.62 12.85; Ru 7.91 -4.59 12.85"}, "run_times": ["relaxations with the learned potential PET-MAD, which propose the guest's sites, 3 runs (96 to 252 atoms): 149 to 357 s each on 16 vCPUs (AMD EPYC, Intel Xeon).", "r²SCAN relaxation, 4 runs (96 to 97 atoms): 79 to 535 s each on 8 vCPUs (AMD EPYC).", "r²SCAN single point, with a search for lower electronic states, in the DFT code, 2 runs (96 atoms): 659 to 1,020 s each on 8 vCPUs (AMD EPYC).", "PBEsol stresses of the perfect crystal, for its lattice, in the DFT code (2 atoms): 13 s on 16 vCPUs (AMD EPYC).", "PBEsol single point, with a search for lower electronic states, in the DFT code, 2 runs (96 atoms): 295 to 375 s each on 8 vCPUs (AMD EPYC).", "RPBE stresses of the perfect crystal, for its lattice, in the DFT code (2 atoms): 13 s on 16 vCPUs (AMD EPYC).", "RPBE single point, with a search for lower electronic states, in the DFT code, 2 runs (96 atoms): 255 to 399 s each on 8 vCPUs (AMD EPYC).", "r²SCAN relaxation, 8 runs (252 atoms): 354 to 892 s each on 16 vCPUs (AMD EPYC, Intel Xeon).", "r²SCAN single point, with a search for lower electronic states, in the DFT code, 7 runs (252 atoms): 1,097 to 2,141 s each on 32 vCPUs (AMD EPYC, Intel Xeon).", "PBEsol single point, with a search for lower electronic states, in the DFT code, 2 runs (252 atoms): 47 to 58 s each on one H100.", "PBEsol single point, with a search for lower electronic states, in the DFT code, 2 runs (252 atoms): 43 to 59 s each on one H200.", "RPBE single point, with a search for lower electronic states, in the DFT code, 2 runs (252 atoms): 50 to 68 s each on one H100.", "RPBE single point, with a search for lower electronic states, in the DFT code, 2 runs (252 atoms): 46 to 59 s each on one H200.", "r²SCAN relaxation (252 atoms): 26 s on one H200.", "r²SCAN relaxation, 3 runs (252 to 253 atoms): 26 to 32 s each on one H100.", "r²SCAN single point, with a search for lower electronic states, in the DFT code (252 atoms): 132 s on one H200.", "r²SCAN single point, with a search for lower electronic states, in the DFT code (252 atoms): 145 s on one H100."]}